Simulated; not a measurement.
{"property": "ideal shear strength", "host": "Si", "host_structure": "hexagonal-diamond", "load": "shear on (1 0 -1 0) along [-1 2 -1 0]", "series": ["Ideal strengths of hexagonal-diamond Si", "The ideal strength of hexagonal-diamond crystals in shear on (1 0 -1 0) along [-1 2 -1 0]"], "definition": "The crystal's (1 0 -1 0) planes, whose normal is z, are sheared evenly towards [-1 2 -1 0], which is x, with its atoms and the other five stresses relaxed. The ideal strength is the first peak of the true stress against the engineering strain, along a path that keeps the cell's periodicity and the symmetry that the load leaves. It is an upper bound for a crystal with no defects, and real ones usually fail far below it.", "method": "r²SCAN, PBEsol and RPBE each relaxed the crystal and followed its own path, in VASP 6.6.1 (a patched build), in a cell of 4 atoms with 1,536 k-points and Gaussian smearing of 0.1 eV. All values are from plane waves to 600 eV and the PAW dataset Si. Stresses were corrected for the basis's Pulay stress. An optimiser of ours relaxed whatever the load's symmetry leaves free, until what was left should change the stress by about 1% or 0.02 GPa, though a point, even the peak, can be some 6% high where the crystal is about to give way. The highest point was then nudged, within that symmetry, and relaxed again more tightly. A fall of under 2% or 0.03 GPa isn't counted as a peak. The peak is the highest calculated point, so its strain can be off by half a step, and its stress can be about 2% low. HSE06 is a single point at r²SCAN's peak, on 81 k-points. Its stress is the slope of its energy along that path, with r²SCAN's change to the finer mesh added, so it only estimates its own peak. The runs had no spin, and at the highest stress a start from parallel moments found no lower state. r²SCAN's path was tested near its highest stress, and further back if it was unstable there. The test took the phonons by finite displacements (Phonopy), at the 8 wavevectors of a supercell of 32 atoms with 32 k-points, and long waves in every direction from the elastic constants under that stress. It misses instabilities at other wavevectors, and any that has healed by that strain. Wavevectors are in the conventional cell's reciprocal vectors. Gaps are those on the k-mesh. There is no spin–orbit coupling, zero-point motion or temperature.", "known_errors": "On the cases calculated so far, the main method missed its check against published measurements, most of them taken from abstracts or at second hand: a crystal's lowest limit in shear differed from the stress at an indenter's first pop-in by 38% (1.9 GPa) at the median of 22 crystals, and was the higher in 12, and the order was right in 83% of the pairs whose measurements differ by over 30%. In a sample of cases, a finer k-mesh with less smearing moved most peaks by under 1%, but several metals' by up to 7%. Where a curve pauses, the mesh can also decide whether that pause counts as the first peak, and so change the value severalfold. Single points in a second code, our DFT code, on the same structures gave most peak stresses within 2%, and all over 1 GPa within 6%. Where PBEsol's peak was estimated in the same way as HSE06's, as a test, it missed that functional's own by 1% at the median, but by over 10% in a few cases.", "peak_stress_GPa": {"r2SCAN": 11.2, "PBEsol": 8.34, "RPBE": 9.5, "HSE06": 11.2}, "agreement": "The methods span 2.86 GPa, or 28% of their mean size.", "strain_at_the_peak_percent": {"r2SCAN": 24.5, "PBEsol": 21.0, "RPBE": 24.5}, "how_the_path_ends": {"r2SCAN, PBEsol and RPBE": "The stress passes through a smooth peak."}, "earlier_instability": "In r²SCAN no tested phonon or long wave is clearly unstable at a strain of 21.0%, where the stress is 97% of its highest.", "peak_stress_over_modulus_under_this_load_r2SCAN": 0.152, "unstrained_crystal": {"space_group": "P6_3/mmc (194)", "conventional_cell_to_which_the_indices_refer": {"r2SCAN": {"a_ang": 3.829, "c_ang": 6.337, "gamma": 120.0}, "PBEsol": {"a_ang": 3.826, "c_ang": 6.327, "gamma": 120.0}, "RPBE": {"a_ang": 3.872, "c_ang": 6.395, "gamma": 120.0}}, "modulus_under_this_load_from_the_elastic_constants_r2SCAN_GPa": 74, "the_same_from_a_parabola_through_the_path's_first_three_points_r2SCAN_GPa": 74, "structure_r2SCAN": {"cell_ang": [[-1.915, 0.0, 3.316], [3.829, 0.0, 0.0], [0.0, 6.337, 0.0]], "atoms_ang": ["Si 1.915 0.010 1.105", "Si 0.000 3.178 2.211", "Si 1.915 2.379 1.105", "Si 0.000 5.547 2.211"]}}, "path_r2SCAN": {"columns": ["strain_percent", "stress_GPa", "energy_meV_per_atom", "volume_change_percent", "strain_along_z_percent", "the_Si–Si_bond_that_stretches_most_ang", "gap_eV"], "rows": ["0.0 | 0.0 | 0.0 | 0.0 | 0.0 | 2.351 | 0.62", "1.4 | 1.03 | 0.9 | 0.0 | 0.0 | 2.356 | 0.45", "3.5 | 2.56 | 5.6 | 0.0 | 0.1 | 2.365 | 0.2", "7.0 | 4.98 | 22.3 | -0.1 | 0.3 | 2.378 | 0.0", "10.5 | 6.96 | 48.9 | -0.2 | 0.7 | 2.39 | 0.0", "14.0 | 8.68 | 83.5 | -0.5 | 1.0 | 2.399 | 0.0", "17.5 | 10.0 | 124.9 | -0.9 | 1.4 | 2.408 | 0.0", "21.0 | 10.8 | 171.0 | -1.5 | 1.7 | 2.413 | 0.0", "24.5 | 11.2 | 219.1 | -2.2 | 1.8 | 2.416 | 0.0", "28.0 | 11.1 | 267.9 | -3.0 | 1.7 | 2.418 | 0.0", "31.5 | 10.3 | 314.3 | -4.1 | 1.4 | 2.414 | 0.0"]}, "tests_of_stability_r2SCAN": {"columns": ["strain_percent", "lowest_phonon", "stiffness_of_the_softest_long_wave_GPa"], "rows": ["21.0 | 2.58 THz at q = (0, 0, 0.5) | 10.7"]}, "path_PBEsol_strain_percent_and_stress_GPa": "0.0 0.0; 1.4 0.91; 3.5 2.24; 7.0 4.19; 10.5 5.79; 14.0 7.06; 17.5 7.97; 21.0 8.34; 24.5 8.29; 28.0 7.71", "path_RPBE_strain_percent_and_stress_GPa": "0.0 0.0; 1.4 0.94; 3.5 2.3; 7.0 4.46; 10.5 6.21; 14.0 7.71; 17.5 8.83; 21.0 9.4; 24.5 9.5; 28.0 9.19", "at_the_highest_stress_r2SCAN": {"space_group": "P2_1/m (11)", "stresses_xx_yy_zz_yz_xz_xy_GPa_tension_positive": [-0.01, -0.01, 0.02, 0.0, 11.2, 0.0], "bonds_in_the_cell_with_their_lengths_unstrained_and_here_ang": ["2 Si–Si: 2.35 to 2.42", "2 Si–Si: 2.35 to 2.41", "2 Si–Si: 2.37 to 2.35", "2 Si–Si: 2.35 to 2.30"], "structure": {"cell_ang": [[-1.052, 0.0, 3.374], [3.729, 0.0, 0.0], [0.0, 6.255, 0.0]], "atoms_ang": ["Si 2.234 0.005 1.080", "Si 0.443 3.133 2.294", "Si 2.234 2.353 1.080", "Si 0.443 5.481 2.294"]}}, "gaps_there_on_HSE06's_mesh_eV": {"HSE06": 0.0, "r2SCAN": 0.0}, "run_times": ["r²SCAN relaxation of the crystal, in VASP (4 atoms): 160 s on 16 vCPUs (Intel Xeon).", "r²SCAN relaxations along the path, in VASP (4 atoms): 727 s on 16 vCPUs (AMD EPYC).", "r²SCAN single point at the peak, and a trial of moments, in VASP (4 atoms): 182 s on 16 vCPUs (Intel Xeon).", "HSE06 single point at the peak, in VASP (4 atoms): 33 s on 32 vCPUs (Intel Xeon).", "r²SCAN single point at the peak, in VASP (4 atoms): 10 s on 16 vCPUs (AMD EPYC).", "r²SCAN phonons and stiffness of the unstrained crystal, in VASP (32 atoms): 492 s on 32 vCPUs (Intel Xeon).", "r²SCAN phonons and stiffness of the strained crystal, in VASP (32 atoms): 1,247 s on 32 vCPUs (AMD EPYC).", "PBEsol relaxation of the crystal, in VASP (4 atoms): 26 s on 16 vCPUs (Intel Xeon).", "PBEsol relaxations along the path, in VASP (4 atoms): 320 s on 16 vCPUs (Intel Xeon).", "RPBE relaxation of the crystal, in VASP (4 atoms): 31 s on 16 vCPUs (AMD EPYC).", "RPBE relaxations along the path, in VASP (4 atoms): 339 s on 16 vCPUs (Intel Xeon)."]}